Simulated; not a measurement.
{"material": "Fd-3m ZnGa₂O₄(110) on F-43m AlSb(110)", "family": "junctions of semiconductors and insulators", "design": {"substrate": "AlSb", "film": "ZnGa2O4", "fit": 1}, "method": "One abrupt interface between two stoichiometric slabs in vacuum, at 0 K, with the film strained to the substrate. Indices are on the axes of each space group's standard setting. Each crystal was relaxed beforehand in r²SCAN+rVV10 in VASP. The learned potential PET-MAD ranked its faces and endings, and with D3 chose the arrangement, and but for magnetic metals and some other magnets set the film's thinning and inner displacements and each slab's far face, which DFT holds as they are. r²SCAN+rVV10 in our DFT code (PAW, 480 eV, dipole correction) relaxed up to 6 Å on each side of the interface, and the same atoms of each slab alone, for up to three pairs of endings. The values are those of the pair with the highest work of separation less the cost of its two cuts, which is the potential's less what the bare slabs gain in DFT. Band edges are those of the unstrained bulk crystals in HSE06, plus any spin–orbit shift from r²SCAN in VASP, lined up by the atoms' potentials in each slab's middle, and followed to the interface along any field there.", "check_against_measurements": {"summary": "The valence offsets were compared with published measurements on 103 pairs, whatever face was measured, and the conduction offsets on 40, many of them derived from measured gaps. They were 0.91 and 0.93 eV off (root mean square). Half of the valence offsets were within 0.38 eV, but 19 missed by over 1 eV, and the worst by 3.9 eV. Sorted afterwards, those with a face that is said to be made neutral by a partly filled plane, or with a warning of a field, did no better than predicting no change, and those with a gap of over 6 eV were about 1.2 eV off. The work and the dipole are unchecked. About a fifth of the library was added after this comparison: most of its magnets, ordered alloys and semimetals, every crystal of over 24 atoms, and those with Pr, Nd or a noble gas.", "properties": {"valence offset": {"bar": "missed, with a mean error in a change of 0.92 eV, against a bar of 0.35 and 1.76 for predicting no change", "least_change_taken_as_resolved": "0.95 eV"}, "conduction offset": {"bar": "missed, with a mean error in a change of 0.70 eV, against a bar of 0.35 and 1.42 for predicting no change", "least_change_taken_as_resolved": "0.95 eV"}}}, "known_limit": "Our DFT code often warns that a k-mesh, which is shifted off Γ, lacks the crystal's symmetry. For 107 bulk crystals with that warning, the HSE06 gaps were within 0.1 eV of VASP's. Its effect on the slabs is untested.", "warnings": ["Nothing tests how far the two crystals would react in time, or whether this interface could be grown. Other faces, endings or oxygen contents can give very different values."], "caution": "Some of these results are doubtful; see the notes after them.", "substrate": {"formula": "AlSb", "space_group": "F-43m", "lattice_lengths_A": [6.165, 6.165, 6.165], "face": "(110)", "cells_in_the_ending": 1, "outer_planes_before_relaxing": "AlSb, AlSb at 2.2 Å", "on_the_relaxed_bare_face": "each element's outermost atom lies at a depth of 0.0 Å for Sb and 0.8 Å for Al", "hse06_gap_eV": 1.55, "r2scan_rvv10_gap_without_spin_orbit_coupling_eV": 1.45, "spin_orbit_coupling_included": true, "bare_ionisation_energy_eV": 5.07, "bare_electron_affinity_eV": 3.52}, "film": {"formula": "ZnGa2O4", "space_group": "Fd-3m", "lattice_lengths_A": [8.322, 8.322, 8.322], "face": "(110)", "cells_in_the_ending": 1, "outer_planes_before_relaxing": "GaO₂, Zn₂Ga₂O₄ at 1.6 Å, Ga₂O₄ at 3.1 Å (the cut goes through a plane of Ga₂O₄, and leaves it partly filled, with GaO₂)", "on_the_relaxed_bare_face": "each element's outermost atom lies at a depth of 0.0 Å for O, 0.4 Å for Ga and 1.3 Å for Zn", "note": "The lattice lengths are the unstrained crystal's, and the bare levels the strained film's.", "hse06_gap_eV": 4.42, "r2scan_rvv10_gap_without_spin_orbit_coupling_eV": 3.2, "spin_orbit_coupling_included": true, "bare_ionisation_energy_eV": 8.58, "bare_electron_affinity_eV": 4.16}, "fit": "1 cell of ZnGa₂O₄(110) on 2 of AlSb(110), with [1-10] along [001], in 53.8 Å² and 142 atoms; the film is strained by +4.8% and +4.8% in the plane and −3.0% along its normal", "values": {"valence_offset_eV": -3.49, "conduction_offset_eV": -0.62, "work_of_separation_J_per_m2": 1.51, "shortest_distance_across_A": 1.79, "interface_dipole_eV": 0.02, "alignment": "staggered (type II), with the lower conduction edge in ZnGa₂O₄ and the higher valence edge in AlSb"}, "standard_errors": {}, "definitions": {"valence_offset_eV": "The film's valence edge less the substrate's.", "conduction_offset_eV": "The film's conduction edge less the substrate's.", "work_of_separation_J_per_m2": "The energy to part the interface into two relaxed slabs, with the film still strained.", "shortest_distance_across_A": "The shortest distance between an atom of the substrate and one of the film.", "interface_dipole_eV": "How far joining raises the film's levels against the substrate's, from where a common vacuum level puts them."}, "search": ["the learned potential PET-MAD, with D3's dispersion, relaxed 32 placings, and has a work of separation of 1.50 J/m² for this one", "AlSb ends, before relaxing and in one cell of its face, in AlSb, AlSb at 2.2 Å", "ZnGa₂O₄ ends, before relaxing and in one cell of its face, in GaO₂, Zn₂Ga₂O₄ at 1.6 Å, Ga₂O₄ at 3.1 Å (the cut goes through a plane of Ga₂O₄, and leaves it partly filled, with GaO₂)"], "other_endings": [], "bonding": "shortest distance across 1.79 Å (O–Al, the film's atom first); contacts within 1.17 times their covalent radii and 0.7 Å of both atoms' shortest: O–Al 3.7 per nm² at 1.79–1.81 Å, Ga–Sb 1.9 per nm² at 2.79 Å, Zn–Sb 1.9 per nm² at 2.82 Å", "structure": {"cell_A": [[0.0, 6.165, 0.0], [-8.719, 0.0, 0.0], [0.0, 0.0, 57.6]], "symbols": "Al Sb Al Sb Al Sb Al Sb Al Sb Al Sb Al Sb Al Sb Al Sb Al Sb Al Sb Al Sb Al Sb Al Sb Al Sb Al Sb Al Sb Al Sb Al Sb Al Sb Al Sb Al Sb O Ga O Zn Zn Ga Ga O O O O O O Ga Ga O O Zn Zn Ga Ga O O O O O O Ga Ga O O Zn Zn Ga Ga O O O O O O Ga Ga O O Zn Zn Ga Ga O O O O O O Ga Ga O O Zn Zn Ga Ga O O O O O O Ga Ga O O Zn Zn Ga Ga O O O O O O Ga Ga O O Zn Zn Ga Ga O O O O O Ga O", "substrate_atoms": 44, "positions_from_the_learned_potential_A": [[-4.37, 0.49, 7.87], [-2.18, 1.73, 7.06], [-2.18, 3.06, 9.38], [-4.36, 4.61, 9.52], [-4.36, 0.02, 11.68], [-2.18, 1.57, 11.64], [-2.18, 3.08, 13.84], [-4.36, 4.62, 13.84], [-4.36, 0.0, 16.02], [-2.18, 1.54, 16.02], [-2.18, 3.08, 18.2], [-4.36, 4.62, 18.2], [-4.36, 0.0, 20.38], [-2.18, 1.54, 20.38], [-2.18, 3.08, 22.56], [-4.36, 4.62, 22.56], [-4.33, 6.16, 24.75], [-2.15, 1.54, 24.71], [-2.15, 3.05, 26.93], [-4.31, 4.64, 26.91], [-4.2, 0.13, 29.04], [-2.15, 1.78, 29.22], [-0.01, 0.49, 7.87], [-6.54, 1.73, 7.06], [-6.54, 3.06, 9.38], [-8.72, 4.61, 9.52], [-0.0, 0.02, 11.68], [-6.54, 1.57, 11.64], [-6.54, 3.08, 13.84], [-8.72, 4.62, 13.84], [0.0, 0.0, 16.02], [-6.54, 1.54, 16.02], [-6.54, 3.08, 18.2], [0.0, 4.62, 18.2], [-8.72, 0.0, 20.38], [-6.54, 1.54, 20.38], [-6.54, 3.08, 22.56], [-8.72, 4.62, 22.56], [-8.71, 6.16, 24.76], [-6.52, 1.54, 24.73], [-6.49, 3.09, 26.9], [-8.68, 4.62, 26.94], [-0.14, 0.13, 29.05], [-6.43, 1.67, 29.16], [-4.87, 5.37, 50.54], [-6.59, 5.36, 50.19], [-8.51, 5.36, 50.24], [-3.42, 5.36, 49.24], [-5.92, 2.28, 48.64], [-0.24, 3.98, 48.88], [-0.24, 0.58, 48.87], [-6.89, 0.66, 48.91], [-2.1, 0.75, 48.98], [-6.89, 3.9, 48.91], [-2.11, 3.81, 48.98], [-8.7, 5.36, 47.54], [-0.2, 2.28, 47.89], [-2.39, 2.28, 47.86], [-6.65, 5.36, 47.49], [-4.65, 5.36, 47.48], [-4.37, 2.28, 47.53], [-7.75, 2.28, 46.18], [-1.39, 5.36, 46.11], [-4.44, 0.72, 46.17], [-4.44, 3.84, 46.17], [-2.46, 3.65, 46.18], [-6.53, 3.94, 46.14], [-2.46, 0.91, 46.18], [-6.53, 0.62, 46.14], [-4.38, 2.28, 44.87], [-4.61, 5.36, 44.87], [-6.68, 5.36, 44.76], [-2.32, 2.28, 44.75], [-0.25, 2.28, 44.64], [-0.02, 5.36, 44.64], [-3.35, 5.36, 43.33], [-5.64, 2.28, 43.33], [-0.14, 3.82, 43.33], [-0.14, 0.74, 43.33], [-6.81, 0.59, 43.33], [-2.18, 0.88, 43.33], [-6.82, 3.97, 43.33], [-2.18, 3.67, 43.33], [-0.02, 5.36, 42.02], [-0.25, 2.28, 42.02], [-2.32, 2.28, 41.9], [-6.68, 5.36, 41.9], [-4.61, 5.36, 41.78], [-4.38, 2.28, 41.78], [-7.71, 2.28, 40.47], [-1.28, 5.36, 40.47], [-4.5, 0.74, 40.47], [-4.5, 3.82, 40.47], [-2.45, 3.68, 40.47], [-6.54, 3.97, 40.47], [-2.46, 0.89, 40.47], [-6.54, 0.59, 40.47], [-4.38, 2.28, 39.16], [-4.61, 5.36, 39.16], [-6.68, 5.36, 39.04], [-2.32, 2.28, 39.04], [-0.25, 2.28, 38.93], [-0.02, 5.36, 38.93], [-3.35, 5.36, 37.62], [-5.64, 2.28, 37.62], [-0.14, 3.82, 37.62], [-0.14, 0.74, 37.62], [-6.81, 0.59, 37.62], [-2.18, 0.88, 37.62], [-6.82, 3.97, 37.62], [-2.18, 3.67, 37.62], [-0.02, 5.36, 36.31], [-0.25, 2.28, 36.31], [-2.32, 2.28, 36.19], [-6.68, 5.36, 36.19], [-4.61, 5.36, 36.07], [-4.38, 2.28, 36.07], [-7.68, 2.27, 34.82], [-1.39, 5.36, 34.87], [-4.48, 0.74, 34.79], [-4.48, 3.82, 34.79], [-2.49, 3.65, 34.74], [-6.51, 3.94, 34.77], [-2.49, 0.91, 34.76], [-6.51, 0.61, 34.81], [-4.43, 2.3, 33.32], [-4.61, 5.36, 33.47], [-6.62, 5.36, 33.44], [-2.46, 2.3, 33.15], [-0.06, 2.3, 33.08], [-8.69, 5.34, 33.4], [-3.25, 5.34, 32.0], [-5.79, 2.31, 31.85], [-0.18, 3.95, 32.1], [-0.18, 0.64, 32.19], [-6.83, 0.59, 32.09], [-2.05, 0.76, 32.1], [-6.86, 4.04, 31.89], [-2.04, 3.77, 32.0], [-8.63, 5.46, 30.66], [-6.49, 5.5, 30.69], [-4.61, 5.36, 30.51]], "relaxed_positions_A": [[-4.37, 0.49, 7.87], [-2.18, 1.73, 7.06], [-2.18, 3.06, 9.38], [-4.36, 4.61, 9.52], [-4.36, 0.02, 11.68], [-2.18, 1.57, 11.64], [-2.18, 3.08, 13.84], [-4.36, 4.62, 13.84], [-4.36, 0.0, 16.02], [-2.18, 1.54, 16.02], [-2.18, 3.08, 18.2], [-4.36, 4.62, 18.2], [-4.36, 0.0, 20.38], [-2.18, 1.54, 20.38], [-2.18, 3.08, 22.56], [-4.36, 4.62, 22.56], [-4.33, 6.16, 24.74], [-2.15, 1.54, 24.72], [-2.13, 3.04, 26.92], [-4.27, 4.64, 26.93], [-4.17, 0.13, 29.04], [-2.13, 1.82, 29.25], [-0.01, 0.49, 7.87], [-6.54, 1.73, 7.06], [-6.54, 3.06, 9.38], [-8.72, 4.61, 9.52], [-0.0, 0.02, 11.68], [-6.54, 1.57, 11.64], [-6.54, 3.08, 13.84], [-8.72, 4.62, 13.84], [0.0, 0.0, 16.02], [-6.54, 1.54, 16.02], [-6.54, 3.08, 18.2], [0.0, 4.62, 18.2], [-8.72, 0.0, 20.38], [-6.54, 1.54, 20.38], [-6.54, 3.08, 22.56], [-8.72, 4.62, 22.56], [-8.7, 6.16, 24.75], [-6.51, 1.54, 24.74], [-6.47, 3.14, 26.86], [-8.68, 4.63, 26.95], [-0.16, 0.1, 29.06], [-6.43, 1.68, 29.16], [-4.91, 5.35, 50.55], [-6.63, 5.34, 50.2], [-8.55, 5.34, 50.25], [-3.46, 5.34, 49.25], [-5.96, 2.26, 48.64], [-0.28, 3.96, 48.88], [-0.28, 0.56, 48.88], [-6.93, 0.64, 48.91], [-2.14, 0.73, 48.98], [-6.92, 3.88, 48.92], [-2.15, 3.79, 48.99], [-8.74, 5.34, 47.55], [-0.24, 2.26, 47.9], [-2.43, 2.26, 47.86], [-6.69, 5.34, 47.5], [-4.69, 5.34, 47.48], [-4.41, 2.26, 47.54], [-7.79, 2.26, 46.18], [-1.43, 5.34, 46.11], [-4.48, 0.7, 46.18], [-4.48, 3.82, 46.18], [-2.5, 3.63, 46.19], [-6.57, 3.92, 46.15], [-2.5, 0.89, 46.19], [-6.57, 0.6, 46.15], [-4.42, 2.26, 44.88], [-4.65, 5.34, 44.88], [-6.72, 5.34, 44.76], [-2.36, 2.26, 44.76], [-0.29, 2.26, 44.64], [-0.06, 5.34, 44.64], [-3.39, 5.34, 43.33], [-5.68, 2.26, 43.33], [-0.18, 3.8, 43.33], [-0.18, 0.72, 43.33], [-6.85, 0.57, 43.33], [-2.22, 0.86, 43.33], [-6.86, 3.95, 43.33], [-2.22, 3.65, 43.33], [-0.06, 5.34, 42.02], [-0.29, 2.26, 42.02], [-2.36, 2.26, 41.91], [-6.71, 5.34, 41.91], [-4.65, 5.34, 41.79], [-4.42, 2.26, 41.79], [-7.75, 2.26, 40.48], [-1.32, 5.34, 40.48], [-4.54, 0.72, 40.48], [-4.54, 3.8, 40.48], [-2.49, 3.66, 40.48], [-6.58, 3.95, 40.48], [-2.5, 0.87, 40.48], [-6.58, 0.57, 40.48], [-4.42, 2.26, 39.17], [-4.65, 5.34, 39.17], [-6.72, 5.34, 39.05], [-2.36, 2.26, 39.05], [-0.29, 2.26, 38.93], [-0.06, 5.34, 38.93], [-3.39, 5.34, 37.62], [-5.68, 2.26, 37.62], [-0.18, 3.8, 37.62], [-0.18, 0.72, 37.62], [-6.85, 0.57, 37.62], [-2.22, 0.86, 37.62], [-6.86, 3.95, 37.62], [-2.22, 3.65, 37.62], [-0.06, 5.34, 36.31], [-0.29, 2.26, 36.31], [-2.36, 2.26, 36.2], [-6.71, 5.34, 36.2], [-4.65, 5.34, 36.08], [-4.42, 2.26, 36.08], [-7.72, 2.26, 34.79], [-1.42, 5.35, 34.84], [-4.51, 0.72, 34.78], [-4.51, 3.8, 34.78], [-2.52, 3.63, 34.77], [-6.55, 3.93, 34.79], [-2.53, 0.89, 34.8], [-6.55, 0.59, 34.83], [-4.46, 2.29, 33.35], [-4.65, 5.34, 33.49], [-6.65, 5.35, 33.44], [-2.49, 2.3, 33.16], [-0.09, 2.31, 33.09], [-8.71, 5.34, 33.41], [-3.29, 5.34, 31.99], [-5.83, 2.32, 31.83], [-0.21, 3.95, 32.08], [-0.21, 0.64, 32.19], [-6.86, 0.59, 32.1], [-2.09, 0.74, 32.15], [-6.88, 4.05, 31.9], [-2.07, 3.79, 32.06], [-8.69, 5.47, 30.67], [-6.49, 5.52, 30.69], [-4.61, 5.37, 30.51]], "largest_force_eV_per_A": 0.034}, "notes_on_the_results": {"warnings": ["ZnGa₂O₄'s bare levels, and so the dipole, are those of its partly filled plane, and may be far from a real surface's. So may the line-up, where the crystals hardly bond."]}, "run_times": ["structure search with the learned potential PET-MAD and D3 (142 atoms): 463 s on 16 vCPUs (AMD EPYC).", "r²SCAN+rVV10 potentials and edges of a bulk crystal in our DFT code, 2 runs (2 to 14 atoms): 4 to 8 s each on 16 vCPUs (AMD EPYC).", "HSE06 band edges of a bulk crystal in our DFT code, 2 runs (2 to 14 atoms): 15 to 18 s each on 16 vCPUs (AMD EPYC, Intel Xeon).", "r²SCAN+rVV10 relaxation of a slab in our DFT code, 3 runs (44 to 142 atoms): 34 to 382 s each on 16 vCPUs (AMD EPYC, Intel Xeon).", "r²SCAN+rVV10 single point of a slab in our DFT code, 3 runs (44 to 142 atoms): 25 to 369 s each on 16 vCPUs (AMD EPYC)."]}